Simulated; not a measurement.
{"series": "Ordered monolayers: R = 11-hydroxyundecyl; bare TiN(100); 4.48 molecules per nm²", "what_changes": "the head", "about": "These values are gathered from the members' own records, and the series may have further members that aren't given here. A pair of members is compared in the methods that have both. The methods disagree on it if two put it in opposite orders, each by more than any stated margin, and it's otherwise too close to tell if one is within that margin. Signs are counted likewise. A percentage is null where the mean size is within the margin. Agreement between methods doesn't show that they're right.", "quantities": [{"quantity": "the energy of the equation, per molecule, in eV", "methods_and_checks": ["Plane-wave PAW DFT in VASP 6.6.1, at 0 K with no vibrations. rev-vdW-DF2 relaxed the structures, and r²SCAN+rVV10, optB88-vdW and BEEF-vdW are single points on those. These calculations missed our marks against measured monolayers, as their changes of work function are off by 69 to 87%, mostly too negative, and their energies are unchecked. A second, harder search of 55 random layers found a packing over 0.1 eV lower for 3 of them, by up to 0.3 eV (16%). It moved their changes of work function, which depend strongly on the packing, by about 0.14 eV (12%) on average, and by up to 1.6 eV."], "members": [{"member": "R–COOH → RCOO* + ½ H₂", "rev-vdW-DF2": -3.24, "r²SCAN+rVV10": -3.5, "optB88-vdW": -3.81, "BEEF-vdW": -2.92}, {"member": "R–PO(OH)₂ → RPO₃H* + ½ H₂", "rev-vdW-DF2": -4.02, "r²SCAN+rVV10": -4.4, "optB88-vdW": -4.63, "BEEF-vdW": -3.37}, {"member": "R–SH → RS* + ½ H₂", "rev-vdW-DF2": -2.15, "r²SCAN+rVV10": -2.33, "optB88-vdW": -2.63, "BEEF-vdW": -1.64}], "agreement": {"margin": 0.1, "all methods": {"on_each_member's_sign": {"agree": 3, "disagree": 0}, "on_each_pair's_order": {"agree": 3, "disagree": 0}}, "r²SCAN+rVV10 against rev-vdW-DF2": {"on_each_member's_sign": {"agree": 3, "disagree": 0}, "on_each_pair's_order": {"agree": 3, "disagree": 0}, "mean_difference": -0.273, "mean_absolute_difference_as_percent_of_the_mean_size": 8.7, "mean_absolute_difference_in_changes_between_members_as_percent_of_their_mean_size": 10.7}, "optB88-vdW against rev-vdW-DF2": {"on_each_member's_sign": {"agree": 3, "disagree": 0}, "on_each_pair's_order": {"agree": 3, "disagree": 0}, "mean_difference": -0.553, "mean_absolute_difference_as_percent_of_the_mean_size": 17.6, "mean_absolute_difference_in_changes_between_members_as_percent_of_their_mean_size": 7.0}, "BEEF-vdW against rev-vdW-DF2": {"on_each_member's_sign": {"agree": 3, "disagree": 0}, "on_each_pair's_order": {"agree": 3, "disagree": 0}, "mean_difference": 0.493, "mean_absolute_difference_as_percent_of_the_mean_size": 15.7, "mean_absolute_difference_in_changes_between_members_as_percent_of_their_mean_size": 17.6}}}, {"quantity": "the change of work function, in eV", "methods_and_checks": ["Plane-wave PAW DFT in VASP 6.6.1, at 0 K with no vibrations. rev-vdW-DF2 relaxed the structures, and r²SCAN+rVV10, optB88-vdW and BEEF-vdW are single points on those. These calculations missed our marks against measured monolayers, as their changes of work function are off by 69 to 87%, mostly too negative, and their energies are unchecked. A second, harder search of 55 random layers found a packing over 0.1 eV lower for 3 of them, by up to 0.3 eV (16%). It moved their changes of work function, which depend strongly on the packing, by about 0.14 eV (12%) on average, and by up to 1.6 eV."], "members": [{"member": "R–COOH → RCOO* + ½ H₂", "rev-vdW-DF2": 0.1, "r²SCAN+rVV10": 0.2, "optB88-vdW": 0.15, "BEEF-vdW": 0.26}, {"member": "R–PO(OH)₂ → RPO₃H* + ½ H₂", "rev-vdW-DF2": 0.87, "r²SCAN+rVV10": 1.02, "optB88-vdW": 0.93, "BEEF-vdW": 1.01}, {"member": "R–SH → RS* + ½ H₂", "rev-vdW-DF2": 0.87, "r²SCAN+rVV10": 1.08, "optB88-vdW": 0.93, "BEEF-vdW": 1.03}], "agreement": {"margin": 0.3, "all methods": {"on_each_member's_sign": {"agree": 2, "disagree": 0, "too_close_to_tell": 1}, "on_each_pair's_order": {"agree": 2, "disagree": 0, "too_close_to_tell": 1}}, "r²SCAN+rVV10 against rev-vdW-DF2": {"on_each_member's_sign": {"agree": 2, "disagree": 0, "too_close_to_tell": 1}, "on_each_pair's_order": {"agree": 2, "disagree": 0, "too_close_to_tell": 1}, "mean_difference": 0.153, "mean_absolute_difference_as_percent_of_the_mean_size": 25.0, "mean_absolute_difference_in_changes_between_members_as_percent_of_their_mean_size": 14.3}, "optB88-vdW against rev-vdW-DF2": {"on_each_member's_sign": {"agree": 2, "disagree": 0, "too_close_to_tell": 1}, "on_each_pair's_order": {"agree": 2, "disagree": 0, "too_close_to_tell": 1}, "mean_difference": 0.0567, "mean_absolute_difference_as_percent_of_the_mean_size": 9.2, "mean_absolute_difference_in_changes_between_members_as_percent_of_their_mean_size": 1.3}, "BEEF-vdW against rev-vdW-DF2": {"on_each_member's_sign": {"agree": 2, "disagree": 0, "too_close_to_tell": 1}, "on_each_pair's_order": {"agree": 2, "disagree": 0, "too_close_to_tell": 1}, "mean_difference": 0.153, "mean_absolute_difference_as_percent_of_the_mean_size": 25.0, "mean_absolute_difference_in_changes_between_members_as_percent_of_their_mean_size": 2.6}}}]}